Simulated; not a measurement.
{"property": "how strain changes a point defect's energies", "host": "monoclinic ZrO2", "formula": "ZrO2", "defect": "Ge on a site of Zr paired with Ti on a site of Zr", "symbol": "Ge_Zr–Ti_Zr", "method": "Plane-wave PAW DFT, in a supercell of 144 sites with one k-point away from Γ, Gaussian smearing of 0.01 eV and no symmetry, at 0 K and without vibrations, dispersion or spin–orbit coupling. Each charge starts from its own lowest site, structure and spin, which a search of many sites, rebonded shapes and random moves had found in r²SCAN and HSE06, without strain and with an older build. HSE06 relaxed the atoms to 0.005 eV/Å without strain, and to 0.01 at each strain of the series. DD-r²SCAN and r²SCAN each moved the atoms again, without strain. Each method has its own lattice and elastic constants, and its cutoff's middle is 510 eV in HSE06, 570 eV in DD-r²SCAN and 570 eV in r²SCAN. DD-r²SCAN is a dielectric-dependent global hybrid on r²SCAN, whose 20.6% of exact exchange is the inverse of r²SCAN's optical permittivity. Each relaxed cell was searched for lower electronic states, with an open shell's net spin held. A strained one starts from the unstrained structure and magnetic order, so another form may come lower under strain. Dipoles come from the stress less the perfect supercell's, averaged over the defect's own symmetry. Charged formation energies have Kumagai and Oba's correction, with r²SCAN's static permittivity and its slope in the strain. Their dipoles take the band edge's own slope, in place of the program's estimated offset.", "known_error": "Against measurements, and as a share of their mean size, HSE06 missed the volumes of 12 dopants in Si, Ge, GaAs and diamond by 20% on average, the pressure shifts of 16 levels in Si, Ge, GaAs and InP by 19%, and the traceless dipoles of 6 defects in Si and diamond by 26%, with every clear sign right. Most of those levels' shifts are largely the band's own. No other host was checked, and so no oxide or nitride.", "definitions": "Strain and stress are positive in tension. The conventional cell's a lies along x and its b in the plane of x and y, and tensors are listed as xx, yy, zz, yz, xz and xy. The elastic dipole is minus the formation energy's slope in the strain, with the atoms' chemical potentials fixed. The relaxation volume is that energy's slope in the pressure, where 1 Å³ is 6.24 meV/GPa. It's the crystal's change of volume at a fixed number of sites. An atom's listed neighbours are only its nearest, and may leave out bonds that are over about a tenth longer. A charged defect's values depend on where its electrons go, and have the Fermi level tied to the valence band's top unless they name the conduction band. Where a strain splits either edge, dipoles and slopes take its mean, while the series takes the highest valence state and the lowest conduction one. Under biaxial strain the crystal is a film on the named plane with a free face, and under uniaxial stress a bar along the named direction with free sides, both by linear elasticity. The values hold only for the printed form and its copies under the host's symmetry. Any form on an unlike site or along an unlike bond wasn't strained, though it can lie close in energy and have slopes of the other sign.", "notes": ["At the charge -3: In the search this pair lay above its separated parts at every Fermi level, so it isn't bound, and would last only while they can't move.", "By the search it can also take the charge 0, +1 and +2, at which it wasn't strained.", "All the methods share a supercell and k-point that needn't have the host's symmetry. Where an unpaired electron has nearly equal orbitals to choose from, that can pick one or turn the dipole."], "host_crystal": {"space_group": "P2_1/c", "a_b_c_Å": {"HSE06": [5.15, 5.197, 5.323], "DD-r²SCAN": [5.135, 5.199, 5.305], "r²SCAN": [5.153, 5.225, 5.33]}, "β_in_HSE06_degrees": 99.6, "volume_per_atom_Å3": {"HSE06": 11.71, "DD-r²SCAN": 11.65, "r²SCAN": 11.8}, "bulk_modulus_GPa": {"HSE06": 203, "DD-r²SCAN": 185, "r²SCAN": 176}, "elastic_constants_in_HSE06_GPa": {"C11": 344, "C12": 177, "C13": 107, "C15": 45, "C22": 393, "C23": 170, "C25": -6, "C33": 293, "C35": 1, "C44": 87, "C46": -10, "C55": 92, "C66": 130}, "band_gap_eV": {"HSE06": 5.3, "DD-r²SCAN": 6.02, "r²SCAN": 4.15}, "gap_under_pressure_meV_per_GPa": {"HSE06": -3.6, "DD-r²SCAN": 1.9, "r²SCAN": 0.8}, "dipole_to_add_per_unit_charge_for_the_conduction_band_in_HSE06_eV": [0.1, 3.7, -3.5, 0.0, -2.1, 0.0]}, "states": [{"charge": -2, "net_spin_μB": 0, "structure_in_HSE06": {"point_group_within_0.1_Å": "1", "in_words": "One Ge has 3 O at 1.92 to 2.04 Å, and lies 0.32 Å from a site of Zr, which in the perfect crystal has 7 neighbours at a mean 2.15 Å. One Ti has 5 O at 1.82 to 2.17 Å and 2 O at 2.36 to 2.39 Å, and lies on a site of Zr, which in the perfect crystal has 7 neighbours at a mean 2.15 Å.", "nearest_atoms_Å": ["Ge 1.25 1.31 -0.29", "Ti -1.24 -1.31 0.29", "O 0.20 -0.24 0.55", "O -0.23 -2.69 -0.45", "O -0.30 2.41 -0.51", "O -0.61 -1.93 2.08", "O 0.76 0.64 -2.10", "O -2.88 -2.33 1.17", "O -2.02 0.14 -1.13", "O -2.47 0.32 1.48", "O -2.51 -2.35 -1.45"]}, "Bader_charges_and_volumes_in_HSE06": "Ge +1.47 e and 12.9 Å³; Ti +2.39 e and 7.3 Å³; the perfect host's O -1.36 e and 12.7 Å³; the perfect host's Zr +2.73 e and 9.8 Å³", "elastic_dipole_eV": {"HSE06": [10.0, -0.2, 1.8, 0.4, -0.1, 2.3], "DD-r²SCAN": [11.8, -1.3, 5.2, 0.2, -0.5, 2.4], "r²SCAN": [10.6, -1.4, 4.3, 0.2, -0.4, 2.0]}, "relaxation_volume_Å3": {"HSE06": 3.8, "DD-r²SCAN": 7.0, "r²SCAN": 6.4}, "relaxation_volume_with_the_Fermi_level_at_the_conduction_band_Å3": {"HSE06": 5.0, "DD-r²SCAN": 6.4, "r²SCAN": 6.1}, "slopes_of_the_formation_energy": {"meV_per_%_of_biaxial_strain": {"(0 0 1)": {"HSE06": -82, "DD-r²SCAN": -54, "r²SCAN": -50}}, "meV_per_%_of_strain_under_uniaxial_stress": {"[1 0 0]": {"HSE06": -100, "DD-r²SCAN": -125, "r²SCAN": -112}}}}, {"charge": -3, "net_spin_μB": 1, "structure_in_HSE06": {"point_group_within_0.04_Å": "1", "in_words": "One Ge has 3 O at 1.93 to 2.02 Å, and lies 0.37 Å from a site of Zr, which in the perfect crystal has 7 neighbours at a mean 2.15 Å. One Ti has 6 O at 1.98 to 2.24 Å, and lies on a site of Zr, which in the perfect crystal has 7 neighbours at a mean 2.15 Å. The largest moments, in μB, are 0.87 on Ti.", "nearest_atoms_Å": ["Ge 1.26 -1.30 -0.28", "Ti -1.25 1.30 0.28", "O -0.35 -0.27 -0.51", "O 0.38 -2.85 0.53", "O 0.40 2.41 0.52", "O 0.80 -2.02 -2.11", "O -0.52 0.61 2.11", "O -2.85 0.19 1.18", "O -1.94 2.76 -1.22", "O -2.39 2.86 1.43"]}, "Bader_charges_and_volumes_in_HSE06": "Ge +1.44 e and 13.2 Å³; Ti +2.09 e and 8.5 Å³", "elastic_dipole_eV": {"HSE06": [18.9, 5.0, 4.2, -0.3, 0.7, 2.0], "DD-r²SCAN": [21.8, 4.5, 9.4, -0.5, 0.2, 2.0], "r²SCAN": [19.5, 3.3, 7.9, -0.5, 0.1, 1.9]}, "relaxation_volume_Å3": {"HSE06": 8.0, "DD-r²SCAN": 12.7, "r²SCAN": 11.6}, "relaxation_volume_with_the_Fermi_level_at_the_conduction_band_Å3": {"HSE06": 9.7, "DD-r²SCAN": 11.7, "r²SCAN": 11.3}, "slopes_of_the_formation_energy": {"meV_per_%_of_biaxial_strain": {"(0 0 1)": {"HSE06": -196, "DD-r²SCAN": -167, "r²SCAN": -148}}, "meV_per_%_of_strain_under_uniaxial_stress": {"[1 0 0]": {"HSE06": -159, "DD-r²SCAN": -194, "r²SCAN": -176}}}}], "levels": [{"transition": "(-2/-3)", "notes": ["These charges' lowest forms are different centres, on unlike sites, along unlike axes or with their parts exchanged. So this level and its shifts hold only if the defect can move from one to the other."], "above_the_valence_band_eV": {"HSE06": 4.12, "DD-r²SCAN": 4.43, "r²SCAN": 3.7}, "growth_of_its_distance_from_the_valence_band_meV_per_GPa": {"HSE06": 26, "DD-r²SCAN": 35, "r²SCAN": 33}, "growth_of_its_distance_from_the_conduction_band_meV_per_GPa": {"HSE06": -29, "DD-r²SCAN": -33, "r²SCAN": -32}}], "agreement_of_the_methods": "Each of the defect's volumes and slopes has 3 methods. Of the 10 that aren't close to zero, they agree on every sign, and their range is a median 23% of the largest size. They agree on the order of the charges' volumes.", "series_in_HSE06": {"hydrostatic_pressure": {"volume_change_%": [-1.5, 0.0, 1.5], "pressure_GPa": [2.91, 0.0, -3.05], "band_gap_eV": [5.294, 5.296, 5.311], "charge_-2": {"change_in_formation_energy_meV": [89, 0, -64], "mean_distance_from_Ge_to_its_3_nearest_O_Å": [1.988, 1.984, 1.983], "mean_distance_from_Ti_to_its_3_nearest_O_Å": [1.899, 1.893, 1.889]}, "charge_-3": {"change_in_formation_energy_meV": [181, 0, -131], "mean_distance_from_Ge_to_its_3_nearest_O_Å": [1.973, 1.971, 1.971], "mean_distance_from_Ti_to_its_5_nearest_O_Å": [2.078, 2.082, 2.086]}, "(-2/-3)_between_different_centres_above_the_valence_band_eV": [4.216, 4.125, 4.058]}, "biaxial_strain_on_(0 0 1)": {"strain_%": [-2.0, -1.0, 0.0, 1.0, 2.0], "stress_GPa": [-8.19, -4.09, 0.0, 3.97, 7.74], "volume_change_per_unit_strain": 1.05, "band_gap_eV": [5.553, 5.396, 5.296, 5.226, 5.17], "rise_of_the_valence_top_beyond_its_mean_slope_meV": [-42, -12, 0, -10, -36], "charge_-2": {"change_in_formation_energy_meV": [144, 78, 0, -86, -188], "mean_distance_from_Ge_to_its_3_nearest_O_Å": [1.973, 1.98, 1.984, 1.987, 1.988], "mean_distance_from_Ti_to_its_3_nearest_O_Å": [1.888, 1.892, 1.893, 1.892, 1.886]}, "charge_-3": {"change_in_formation_energy_meV": [429, 207, 0, -186, -361], "mean_distance_from_Ge_to_its_3_nearest_O_Å": [1.961, 1.967, 1.971, 1.973, 1.975], "mean_distance_from_Ti_to_its_5_nearest_O_Å": [2.059, 2.07, 2.082, 2.093, 2.102]}, "(-2/-3)_between_different_centres_above_the_valence_band_eV": [4.41, 4.254, 4.125, 4.024, 3.952]}, "uniaxial_stress_along_[1 0 0]": {"strain_%": [-1.0, 0.0, 1.0], "stress_GPa": [-2.3, 0.0, 2.43], "volume_change_per_unit_strain": 0.47, "band_gap_eV": [5.296, 5.296, 5.285], "charge_-2": {"change_in_formation_energy_meV": [99, 0, -100], "mean_distance_from_Ge_to_its_3_nearest_O_Å": [1.99, 1.984, 1.979], "mean_distance_from_Ti_to_its_3_nearest_O_Å": [1.897, 1.893, 1.89]}, "charge_-3": {"change_in_formation_energy_meV": [160, 0, -158], "mean_distance_from_Ge_to_its_3_nearest_O_Å": [1.975, 1.971, 1.967], "mean_distance_from_Ti_to_its_5_nearest_O_Å": [2.082, 2.082, 2.083]}, "(-2/-3)_between_different_centres_above_the_valence_band_eV": [4.186, 4.125, 4.066]}}, "run_times": ["HSE06 relaxation and search for lower states of the perfect supercell, in the DFT code (144 atoms): 37 s on one H200.", "HSE06 relaxation and search for lower states, in the DFT code, 2 runs (144 atoms): 35 to 52 s each on one H100.", "HSE06 relaxations and searches for lower states under strain of the perfect supercell, in the DFT code, 2 runs (144 atoms): 54 to 107 s each on one H100.", "HSE06 relaxations and searches for lower states under strain of the perfect supercell, in the DFT code (144 atoms): 51 s on one H200.", "HSE06 relaxations and searches for lower states under strain, in the DFT code, 2 runs (144 atoms): 247 to 312 s each on one H100.", "DD-r²SCAN relaxation and search for lower states of the perfect supercell, in the DFT code (144 atoms): 49 s on one H200.", "DD-r²SCAN relaxation and search for lower states, in the DFT code, 2 runs (144 atoms): 51 to 64 s each on one H100.", "r²SCAN relaxation and search for lower states of the perfect supercell, in the DFT code (144 atoms): 147 s on 8 vCPUs (AMD EPYC).", "r²SCAN relaxation and search for lower states, in the DFT code, 2 runs (144 atoms): 306 to 517 s each on 8 vCPUs (AMD EPYC 9755)."]}